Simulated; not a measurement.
{"formula": "NbVMo", "space_group": "Imma", "property": "plasma frequency and Fermi velocity", "method": {"name": "r²SCAN", "program": "The DFT code and BoltzTraP2 26.3.1", "known_error": "In our tests on 28 metals, its plasma frequencies missed the measured ones by 13% in the median and were mostly too high, most of all in the magnets Fe and FeSn, at 1.7 and 2.6 times the measured."}, "notes": ["BoltzTraP2 interpolated the bands from 343 irreducible k-points. The sums over the Fermi surface are at 300 K, without spin–orbit coupling. The plasma frequency is Drude's, unscreened. All electrons are taken to have one mean free path λ, which isn't calculated. Correlations that make electrons heavier are left out."], "values": {"plasma_frequency_eV": 4.34, "rms_fermi_velocity_1e5_m_per_s": 5.02, "resistivity_times_mean_free_path_1e-16_ohm_m2": 14.0, "lowest_plasma_frequency_eV": 4.09, "highest_plasma_frequency_eV": 4.74, "resistivity_times_mean_free_path_along_best_axis_1e-16_ohm_m2": 12.4, "resistivity_times_mean_free_path_along_worst_axis_1e-16_ohm_m2": 16.0}, "structure": {"cell": {"a": 5.148, "b": 5.167, "c": 7.26}, "sites": [["Nb", "4e", 0, 0.25, 0.6254], ["V", "4a", 0, 0, 0], ["Mo", "4c", 0.25, 0.25, 0.25]], "relaxed_in": "r²SCAN", "starting_structure": "a guess, made by putting other elements into another crystal's structure, and relaxing or resizing it with learned potentials"}, "ground_state": {"method": "r²SCAN", "program": "dft", "energy_above_hull_meV_per_atom": 38, "magnetic_order": "none"}, "notes_on_the_results": {"notes": ["The plasma frequency is 4.74 eV along a, 4.14 along c and 4.09 along b, with a root mean square of 4.34. On their own k-mesh, these sums have 0.46 states per eV and atom at the Fermi level.", "The resistivity times λ is 12.4 × 10⁻¹⁶ Ω m² along a, 14.1 along b and 16.0 along c, with a harmonic mean of 14.0."]}, "run_times": {"this_property": ["r²SCAN single point with band energies (6 atoms, 8×8×8 k-mesh, bands at 125 k-points): 16 s on 4 vCPUs (Intel Xeon).", "r²SCAN single point with band energies, 2 runs (6 atoms, 8×8×8 k-mesh): 8 s (bands at 343 k-points) and 13 s (bands at 320 k-points) on 16 vCPUs (Intel Xeon).", "BoltzTraP2, band interpolation and Boltzmann transport, 2 runs (6 atoms, 6 bands): 6 s (125 irreducible k-points) and 6 s (343 irreducible k-points) on 4 vCPUs (Intel Xeon).", "Together these used 7.5 vCPU-minutes."]}}